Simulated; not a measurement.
{"material": "Pm-3m VIr₃(100) on R-3m MgCN₂(01-12)", "family": "metals on semiconductors and insulators", "design": {"substrate": "MgCN2", "film": "VIr3", "fit": 1}, "method": "One abrupt interface between two stoichiometric slabs in vacuum, at 0 K, with the film strained to the substrate. Each crystal was relaxed beforehand in r²SCAN+rVV10 in VASP. The learned potential PET-MAD ranked its faces and endings, and with D3 chose the arrangement, and but for a ferromagnet set the film's thinning and inner displacements and each slab's far face, which DFT holds as they are. r²SCAN+rVV10 in our DFT code (PAW, 480 eV, dipole correction) relaxed up to 6 Å on each side of the interface, and the same atoms of each slab alone, for up to three pairs of endings. The values are those of the pair with the highest work of separation less what its two cuts cost in the potential. Band edges are those of the unstrained bulk crystals in HSE06, plus any spin–orbit shift from r²SCAN in VASP, lined up by the atoms' potentials in each slab's middle, and followed to the interface along any field there.", "check_against_measurements": {"summary": "The barriers were compared with published measurements on 249 pairs, whatever face was measured and with a pair's two barriers related by its measured gap, and were 0.45 eV off for electrons and 0.53 for holes (root mean square), with the largest misses on wide gaps. Their differences between two substrates under one metal beat predicting none, though for electrons only narrowly without the gaps of over 5 eV, but those between two metals on one substrate didn't: they were 0.44 eV off against 0.38, though 70% of those measured at 0.2 eV or more had the right sign. The works were compared with those of 62 pairs, mostly from liquid drops on ceramics or glass and then raised by 28% (the median by which the solid metals' calculated surface energies exceed their liquids' measured surface tensions), and were 0.76 J/m² too high on average, most of all on nitrides, SiC and diamond, and their differences were worse than predicting none (1.04 against 0.54 J/m²). The dipole is unchecked. Where two metals' barriers were calculated to differ by 0.65 eV or more, the measured difference was typically a third of that, so a ranking of metals is the calculation's, and may not hold in real contacts. The 25 electron barriers that were calculated at 0.6 eV or less, with 1.5 eV or more for holes, were 0.5 eV too low on average. About a fifth of the library was added after this comparison: most of its magnets, ordered alloys and semimetals, every crystal of over 24 atoms, and those with Pr, Nd or a noble gas. Eleven electron barriers with those metals, seven of them Cr's, were then 0.77 eV off, or 0.43 without Cr on BN, which was 2.2 eV too low. Three more were stopped unfinished.", "properties": {"electron barrier": {"bar": "missed, with an error in a change of substrate of 0.63 eV, against a bar of 0.40 and 1.31 for predicting no change", "least_change_taken_as_resolved": "0.65 eV"}, "hole barrier": {"bar": "missed, with an error in a change of substrate of 0.80 eV, against a bar of 0.40 and 1.71 for predicting no change", "least_change_taken_as_resolved": "0.8 eV"}}, "failed": {"a barrier's change between two metals on one substrate": "an error of 0.44 eV, against a bar of 0.40 and 0.38 for predicting no change", "work of separation": "an error in a change of 1.04 J/m², against a bar of 0.45 and 0.54 for predicting no change"}}, "known_limit": "Against measurements of liquid metals on crystals with a gap, this method's works of separation did worse than predicting no change. They are those of ideal, clean faces, and can be many times the measured ones, above all on diamond, SiC and nitrides. Where a line on other endings gives only their values, their warnings weren't printed. Such an ending may have a field, charge in its bands, next to no gap or rearranged atoms, as about half of those in a test of junctions did. Our DFT code often warns that a k-mesh, which is shifted off Γ, lacks the crystal's symmetry. For 107 bulk crystals with that warning, the HSE06 gaps were within 0.1 eV of VASP's. Its effect on the slabs is untested.", "warnings": ["Nothing tests whether the two crystals would react, or whether this interface could be grown. Other faces, endings or oxygen contents can give very different values."], "caution": "Some of these results are doubtful; see the notes after them.", "substrate": {"formula": "MgCN2", "space_group": "R-3m", "lattice_lengths_A": [3.243, 3.243, 14.116], "face": "(01-12)", "cells_in_the_ending": 1, "outer_planes_before_relaxing": "N, MgC at 0.5 Å, N at 0.9 Å, N at 2.6 Å", "hse06_gap_eV": 5.03, "spin_orbit_coupling_included": false, "bare_ionisation_energy_eV": 6.16, "bare_electron_affinity_eV": 1.13}, "film": {"formula": "VIr3", "space_group": "Pm-3m", "lattice_lengths_A": [3.8, 3.8, 3.8], "face": "(100)", "cells_in_the_ending": 1, "outer_planes_before_relaxing": "VIr, Ir₂ at 1.9 Å", "bare_work_function_eV": 5.24}, "fit": "6 cells of VIr₃(100) on 5 of MgCN₂(01-12), with [012] along [4-3-11], in 82.1 Å² and 236 atoms; the film is strained by −0.7% and −4.6% in the plane and +1.9% along its normal", "values": {"electron_barrier_eV": 2.38, "hole_barrier_eV": 2.65, "work_of_separation_J_per_m2": 1.24, "shortest_distance_across_A": 2.12, "interface_dipole_eV": 1.73}, "standard_errors": {}, "definitions": {"electron_barrier_eV": "The substrate's conduction edge less the Fermi level.", "hole_barrier_eV": "The Fermi level less the substrate's valence edge.", "work_of_separation_J_per_m2": "The energy to part the interface into two relaxed slabs, with the film still strained.", "shortest_distance_across_A": "The shortest distance between an atom of the substrate and one of the film.", "interface_dipole_eV": "How far joining raises the film's levels against the substrate's, from where a common vacuum level puts them."}, "search": ["the learned potential PET-MAD, with D3's dispersion, relaxed 32 placings of 2 pairs of endings, and has a work of separation of 1.40 J/m² for this one", "MgCN₂ ends, before relaxing and in one cell of its face, in N, MgC at 0.5 Å, N at 0.9 Å, N at 2.6 Å", "VIr₃ ends, before relaxing and in one cell of its face, in VIr, Ir₂ at 1.9 Å"], "other_endings": ["in the same DFT with VIr₃ ending in Ir₂, VIr at 1.9 Å, which ranks 0.29 J/m² behind: electron barrier 2.59 eV, hole barrier 2.44 eV, dipole +1.37 eV and work of separation 0.95 J/m²"], "bonding": "shortest distance across 2.12 Å (V–N, the film's atom first); contacts within 1.17 times their covalent radii and 0.7 Å of both atoms' shortest: V–N 4.9 per nm² at 2.12–2.18 Å, Ir–N 1.2 per nm² at 2.22 Å, Ir–Mg 6.1 per nm² at 2.78–3.22 Å, V–Mg 2.4 per nm² at 3.35–3.36 Å", "structure": {"cell_A": [[-6.486, 5.064, 0.0], [-3.243, -10.128, 0.0], [0.0, 0.0, 46.08]], "symbols": "N Mg C N N Mg C N N Mg C N N Mg C N N Mg C N N Mg C N N Mg C N N Mg C N N Mg C N N Mg C N N Mg C N N Mg C N N Mg C N N Mg C N N Mg C N N Mg C N N Mg C N N Mg C N N Mg C N N Mg C N N Mg C N N Mg C N N Mg C N N Mg C N N Mg C N N Mg C N N Mg C N N Mg C N N Mg C N N Mg C N N Mg C N N Mg C N N Mg C N N Mg C N N Mg C N Ir Ir V Ir Ir Ir V Ir Ir Ir V Ir Ir Ir V Ir Ir Ir V Ir Ir Ir V Ir Ir Ir V Ir Ir Ir V Ir Ir Ir V Ir Ir Ir V Ir Ir Ir V Ir Ir Ir V Ir Ir Ir V Ir Ir Ir V Ir Ir Ir V Ir Ir Ir V Ir Ir Ir V Ir Ir Ir V Ir Ir Ir V Ir Ir Ir V Ir Ir Ir V Ir Ir Ir V Ir Ir Ir V Ir Ir Ir V Ir", "substrate_atoms": 140, "positions_from_the_learned_potential_A": [[-4.87, -2.59, 6.94], [-3.24, -1.28, 7.38], [-4.86, -3.75, 7.27], [-4.86, -4.93, 7.63], [-3.24, -1.51, 9.51], [-4.87, -0.12, 9.88], [-6.49, -2.65, 9.93], [-6.49, -3.8, 10.34], [-4.86, -0.48, 12.06], [-6.49, -4.15, 12.51], [-4.86, -1.62, 12.51], [-4.86, -2.76, 12.96], [-3.24, -4.51, 14.67], [-4.86, -3.11, 15.12], [-3.24, -0.58, 15.12], [-6.49, -1.72, 15.57], [-4.86, -3.47, 17.28], [-6.49, -2.08, 17.73], [-4.86, -4.61, 17.73], [-4.86, -0.68, 18.18], [-3.2, -2.4, 19.95], [-4.87, -1.02, 20.29], [-6.47, -3.58, 20.36], [-6.44, -4.71, 20.83], [-4.9, -1.43, 22.39], [-6.37, -5.13, 22.97], [-4.78, -2.48, 22.98], [-4.65, -3.57, 23.52], [-4.87, 2.48, 6.94], [-6.49, -6.35, 7.38], [-4.86, 1.31, 7.27], [-4.86, 0.13, 7.63], [-6.49, -6.57, 9.51], [-8.11, -5.18, 9.88], [-6.49, 2.41, 9.93], [-6.49, 1.26, 10.34], [-8.11, -5.55, 12.06], [-6.49, 0.91, 12.51], [-4.86, 3.44, 12.51], [-4.86, 2.3, 12.96], [-3.24, 0.56, 14.67], [-4.86, 1.95, 15.12], [-6.49, -5.65, 15.12], [-6.49, 3.34, 15.57], [-4.86, 1.59, 17.28], [-6.49, 2.99, 17.73], [-4.86, 0.46, 17.73], [-8.11, -5.75, 18.18], [-6.49, -7.53, 19.93], [-8.09, -6.08, 20.33], [-6.52, 1.52, 20.37], [-6.53, 0.36, 20.76], [-4.8, 3.62, 22.5], [-6.58, -0.09, 22.88], [-4.98, 2.5, 22.94], [-5.15, 1.35, 23.32], [-1.62, -2.59, 6.94], [-6.49, 3.78, 7.38], [-1.62, -3.75, 7.27], [-1.62, -4.93, 7.63], [-6.49, 3.56, 9.51], [-1.62, -0.12, 9.88], [-3.24, -2.65, 9.93], [-3.24, -3.8, 10.34], [-1.62, -0.48, 12.06], [-3.24, -4.15, 12.51], [-1.62, -1.62, 12.51], [-1.62, -2.76, 12.96], [-6.49, 0.56, 14.67], [-1.62, -3.11, 15.12], [-6.49, 4.48, 15.12], [-3.24, -1.72, 15.57], [-1.62, -3.47, 17.28], [-3.24, -2.08, 17.73], [-1.62, -4.61, 17.73], [-1.62, -0.68, 18.18], [-6.51, 2.68, 19.99], [-1.62, -0.97, 20.27], [-3.22, -3.55, 20.37], [-3.25, -4.69, 20.79], [-1.55, -1.32, 23.21], [-3.25, -5.04, 22.92], [-1.6, -2.54, 23.29], [-1.67, -3.76, 23.37], [-4.87, -7.65, 6.94], [-3.24, -6.35, 7.38], [-4.86, -8.81, 7.27], [-1.62, 0.13, 7.63], [-3.24, -6.57, 9.51], [-4.87, -5.18, 9.88], [-3.24, 2.41, 9.93], [-3.24, 1.26, 10.34], [-4.86, -5.55, 12.06], [-3.24, 0.91, 12.51], [-4.86, -6.69, 12.51], [-4.86, -7.82, 12.96], [-3.24, -9.57, 14.67], [-4.86, -8.18, 15.12], [-3.24, -5.65, 15.12], [-6.49, -6.79, 15.57], [-4.86, -8.53, 17.28], [-6.49, -7.14, 17.73], [-1.62, 0.46, 17.73], [-4.86, -5.75, 18.18], [-3.25, -7.55, 19.91], [-4.85, -6.1, 20.29], [-3.22, 1.49, 20.42], [-3.2, 0.36, 20.91], [-4.78, -6.47, 22.47], [-3.37, 0.02, 23.06], [-5.03, -7.49, 23.09], [-2.04, 1.58, 23.65], [-8.11, -2.59, 6.94], [-6.49, -1.28, 7.38], [-8.11, -3.75, 7.27], [-8.11, -4.93, 7.63], [-6.49, -1.51, 9.51], [-8.11, -0.12, 9.88], [-3.24, -7.72, 9.93], [-3.24, -8.87, 10.34], [-8.11, -0.48, 12.06], [-3.24, -9.22, 12.51], [-8.11, -1.62, 12.51], [-8.11, -2.76, 12.96], [-6.49, -4.51, 14.67], [-8.11, -3.11, 15.12], [-6.49, -0.58, 15.12], [-3.24, -6.79, 15.57], [-8.11, -3.47, 17.28], [-3.24, -7.14, 17.73], [-8.11, -4.61, 17.73], [-8.11, -0.68, 18.18], [-6.49, -2.45, 19.9], [-8.12, -1.04, 20.27], [-3.27, -8.64, 20.45], [-3.29, -9.74, 20.99], [-8.19, -1.44, 22.45], [-9.59, -5.04, 23.13], [-7.99, -2.55, 22.91], [-7.84, -3.69, 23.34], [-1.97, 0.16, 39.14], [-2.78, -2.36, 39.11], [-1.16, -1.52, 37.33], [-3.6, -0.68, 37.29], [-1.97, 0.17, 35.35], [-2.78, -2.36, 35.34], [-1.16, -1.52, 33.43], [-3.6, -0.67, 33.43], [-1.97, 0.17, 31.49], [-2.78, -2.36, 31.49], [-1.15, -1.52, 29.55], [-3.57, -0.71, 29.54], [-1.99, 0.15, 27.52], [-2.78, -2.4, 27.46], [-1.24, -1.43, 25.67], [-3.8, -0.63, 25.73], [-3.59, -4.9, 39.14], [-4.4, -7.43, 39.11], [-2.79, -6.58, 37.33], [-5.22, -5.74, 37.29], [-3.6, -4.9, 35.35], [-4.41, -7.43, 35.34], [-2.78, -6.58, 33.43], [-5.22, -5.74, 33.43], [-3.6, -4.89, 31.49], [-4.41, -7.43, 31.49], [-2.76, -6.57, 29.56], [-5.19, -5.75, 29.54], [-3.61, -4.89, 27.46], [-4.42, -7.44, 27.54], [-2.76, -6.58, 25.84], [-5.48, -5.69, 25.68], [-5.21, -1.52, 39.14], [-6.02, -4.05, 39.11], [-4.41, -3.21, 37.33], [-6.84, -2.36, 37.29], [-5.22, -1.52, 35.35], [-6.03, -4.05, 35.34], [-4.41, -3.21, 33.43], [-6.84, -2.36, 33.43], [-5.22, -1.52, 31.49], [-6.03, -4.05, 31.49], [-4.41, -3.19, 29.57], [-6.85, -2.37, 29.59], [-5.23, -1.55, 27.72], [-6.03, -4.05, 27.68], [-4.47, -3.23, 25.64], [-6.54, -1.41, 25.48], [-6.84, 1.85, 39.14], [-7.65, -0.67, 39.11], [-6.03, 0.17, 37.33], [-1.97, -4.05, 37.29], [-6.84, 1.86, 35.35], [-7.65, -0.67, 35.34], [-6.03, 0.17, 33.43], [-1.97, -4.05, 33.43], [-6.84, 1.86, 31.49], [-7.65, -0.67, 31.49], [-6.02, 0.17, 29.6], [-2.0, -4.04, 29.53], [-6.82, 1.9, 27.59], [-7.65, -0.65, 27.69], [-5.49, 1.36, 25.43], [-1.74, -4.18, 25.56], [-6.84, -6.59, 39.14], [-4.4, 1.01, 39.11], [-2.79, 1.86, 37.33], [-5.22, 2.7, 37.29], [-6.84, -6.58, 35.35], [-4.41, 1.01, 35.34], [-2.78, 1.86, 33.43], [-5.22, 2.7, 33.43], [-6.84, -6.58, 31.49], [-4.41, 1.01, 31.49], [-2.79, 1.88, 29.58], [-5.24, 2.69, 29.57], [-6.85, -6.61, 27.7], [-4.42, 1.01, 27.69], [-2.69, 1.81, 25.63], [-4.92, 3.71, 25.45], [-8.46, -3.21, 39.14], [-6.02, 4.39, 39.11], [-7.65, -4.9, 37.33], [-3.6, -9.12, 37.29], [-8.46, -3.21, 35.35], [-6.03, 4.39, 35.34], [-7.65, -4.89, 33.43], [-3.6, -9.11, 33.43], [-8.46, -3.21, 31.49], [-6.03, 4.39, 31.49], [-7.65, -4.91, 29.6], [-3.62, -9.11, 29.55], [-8.44, -3.17, 27.68], [-6.02, 4.4, 27.7], [-7.34, -3.65, 25.42], [-3.41, -9.19, 25.74]], "relaxed_positions_A": [[-4.87, -2.59, 6.94], [-3.24, -1.28, 7.38], [-4.86, -3.75, 7.27], [-4.86, -4.93, 7.63], [-3.24, -1.51, 9.51], [-4.87, -0.12, 9.88], [-6.49, -2.65, 9.93], [-6.49, -3.8, 10.34], [-4.86, -0.48, 12.06], [-6.49, -4.15, 12.51], [-4.86, -1.62, 12.51], [-4.86, -2.76, 12.96], [-3.24, -4.51, 14.67], [-4.86, -3.11, 15.12], [-3.24, -0.58, 15.12], [-6.49, -1.72, 15.57], [-4.86, -3.47, 17.28], [-6.49, -2.08, 17.73], [-4.86, -4.61, 17.73], [-4.86, -0.68, 18.18], [-3.22, -2.4, 19.91], [-4.88, -1.03, 20.31], [-6.48, -3.57, 20.34], [-6.46, -4.71, 20.8], [-4.95, -1.44, 22.4], [-6.37, -5.13, 22.99], [-4.8, -2.51, 22.97], [-4.67, -3.59, 23.53], [-4.87, 2.48, 6.94], [-6.49, -6.35, 7.38], [-4.86, 1.31, 7.27], [-4.86, 0.13, 7.63], [-6.49, -6.57, 9.51], [-8.11, -5.18, 9.88], [-6.49, 2.41, 9.93], [-6.49, 1.26, 10.34], [-8.11, -5.55, 12.06], [-6.49, 0.91, 12.51], [-4.86, 3.44, 12.51], [-4.86, 2.3, 12.96], [-3.24, 0.56, 14.67], [-4.86, 1.95, 15.12], [-6.49, -5.65, 15.12], [-6.49, 3.34, 15.57], [-4.86, 1.59, 17.28], [-6.49, 2.99, 17.73], [-4.86, 0.46, 17.73], [-8.11, -5.75, 18.18], [-6.5, -7.51, 19.9], [-8.11, -6.08, 20.36], [-6.51, 1.51, 20.35], [-6.53, 0.36, 20.75], [-4.82, 3.67, 22.51], [-6.59, -0.07, 22.92], [-4.99, 2.53, 22.93], [-5.14, 1.38, 23.33], [-1.62, -2.59, 6.94], [-6.49, 3.78, 7.38], [-1.62, -3.75, 7.27], [-1.62, -4.93, 7.63], [-6.49, 3.56, 9.51], [-1.62, -0.12, 9.88], [-3.24, -2.65, 9.93], [-3.24, -3.8, 10.34], [-1.62, -0.48, 12.06], [-3.24, -4.15, 12.51], [-1.62, -1.62, 12.51], [-1.62, -2.76, 12.96], [-6.49, 0.56, 14.67], [-1.62, -3.11, 15.12], [-6.49, 4.48, 15.12], [-3.24, -1.72, 15.57], [-1.62, -3.47, 17.28], [-3.24, -2.08, 17.73], [-1.62, -4.61, 17.73], [-1.62, -0.68, 18.18], [-6.5, 2.67, 19.94], [-1.62, -1.0, 20.39], [-3.24, -3.55, 20.34], [-3.25, -4.69, 20.78], [-1.6, -1.38, 22.7], [-3.25, -5.06, 22.96], [-1.64, -2.54, 23.07], [-1.68, -3.72, 23.43], [-4.87, -7.65, 6.94], [-3.24, -6.35, 7.38], [-4.86, -8.81, 7.27], [-1.62, 0.13, 7.63], [-3.24, -6.57, 9.51], [-4.87, -5.18, 9.88], [-3.24, 2.41, 9.93], [-3.24, 1.26, 10.34], [-4.86, -5.55, 12.06], [-3.24, 0.91, 12.51], [-4.86, -6.69, 12.51], [-4.86, -7.82, 12.96], [-3.24, -9.57, 14.67], [-4.86, -8.18, 15.12], [-3.24, -5.65, 15.12], [-6.49, -6.79, 15.57], [-4.86, -8.53, 17.28], [-6.49, -7.14, 17.73], [-1.62, 0.46, 17.73], [-4.86, -5.75, 18.18], [-3.25, -7.52, 19.87], [-4.86, -6.1, 20.31], [-3.25, 1.49, 20.37], [-3.26, 0.36, 20.84], [-4.79, -6.44, 22.44], [-3.39, -0.04, 23.05], [-5.04, -7.52, 22.96], [-2.03, 1.52, 23.46], [-8.11, -2.59, 6.94], [-6.49, -1.28, 7.38], [-8.11, -3.75, 7.27], [-8.11, -4.93, 7.63], [-6.49, -1.51, 9.51], [-8.11, -0.12, 9.88], [-3.24, -7.72, 9.93], [-3.24, -8.87, 10.34], [-8.11, -0.48, 12.06], [-3.24, -9.22, 12.51], [-8.11, -1.62, 12.51], [-8.11, -2.76, 12.96], [-6.49, -4.51, 14.67], [-8.11, -3.11, 15.12], [-6.49, -0.58, 15.12], [-3.24, -6.79, 15.57], [-8.11, -3.47, 17.28], [-3.24, -7.14, 17.73], [-8.11, -4.61, 17.73], [-8.11, -0.68, 18.18], [-6.5, -2.44, 19.87], [-8.13, -1.03, 20.3], [-3.26, -8.62, 20.4], [-3.26, -9.72, 20.93], [-8.19, -1.42, 22.42], [-9.68, -4.99, 23.11], [-7.98, -2.53, 22.88], [-7.81, -3.66, 23.33], [-1.95, 0.09, 39.21], [-2.76, -2.44, 39.18], [-1.14, -1.59, 37.39], [-3.57, -0.75, 37.36], [-1.95, 0.1, 35.42], [-2.76, -2.44, 35.41], [-1.14, -1.59, 33.5], [-3.57, -0.75, 33.5], [-1.95, 0.1, 31.56], [-2.76, -2.44, 31.56], [-1.13, -1.58, 29.61], [-3.55, -0.78, 29.59], [-1.97, 0.1, 27.58], [-2.77, -2.46, 27.46], [-1.2, -1.5, 25.81], [-3.73, -0.63, 25.75], [-3.57, -4.97, 39.21], [-4.38, -7.5, 39.18], [-2.76, -6.66, 37.39], [-5.19, -5.81, 37.36], [-3.57, -4.97, 35.42], [-4.38, -7.5, 35.41], [-2.76, -6.66, 33.5], [-5.19, -5.81, 33.5], [-3.57, -4.97, 31.56], [-4.38, -7.5, 31.56], [-2.74, -6.63, 29.61], [-5.16, -5.82, 29.59], [-3.58, -4.94, 27.46], [-4.4, -7.52, 27.56], [-2.79, -6.64, 25.89], [-5.44, -5.8, 25.75], [-5.19, -1.6, 39.21], [-6.0, -4.12, 39.18], [-4.38, -3.28, 37.39], [-6.82, -2.44, 37.36], [-5.19, -1.59, 35.42], [-6.0, -4.12, 35.41], [-4.38, -3.28, 33.5], [-6.82, -2.44, 33.5], [-5.19, -1.59, 31.56], [-6.0, -4.12, 31.56], [-4.39, -3.25, 29.6], [-6.81, -2.46, 29.63], [-5.2, -1.62, 27.74], [-6.01, -4.1, 27.73], [-4.45, -3.32, 25.68], [-6.5, -1.42, 25.53], [-6.81, 1.78, 39.21], [-7.62, -0.75, 39.18], [-6.01, 0.1, 37.39], [-1.95, -4.12, 37.36], [-6.82, 1.78, 35.42], [-7.63, -0.75, 35.41], [-6.0, 0.1, 33.5], [-1.95, -4.12, 33.5], [-6.82, 1.78, 31.56], [-7.63, -0.75, 31.56], [-5.99, 0.11, 29.61], [-1.99, -4.13, 29.58], [-6.81, 1.82, 27.69], [-7.64, -0.74, 27.73], [-5.42, 1.45, 25.45], [-1.69, -4.23, 25.58], [-6.81, -6.66, 39.21], [-4.38, 0.94, 39.18], [-2.76, 1.78, 37.39], [-5.19, 2.63, 37.36], [-6.82, -6.66, 35.42], [-4.38, 0.94, 35.41], [-2.76, 1.78, 33.5], [-5.19, 2.63, 33.5], [-6.82, -6.66, 31.56], [-4.38, 0.94, 31.56], [-2.77, 1.82, 29.61], [-5.22, 2.59, 29.63], [-6.83, -6.66, 27.78], [-4.4, 0.97, 27.75], [-2.46, 1.64, 25.53], [-4.85, 3.71, 25.53], [-8.43, -3.28, 39.21], [-6.0, 4.32, 39.18], [-7.63, -4.97, 37.39], [-3.57, -9.19, 37.36], [-8.44, -3.28, 35.42], [-6.0, 4.32, 35.41], [-7.63, -4.97, 33.5], [-3.57, -9.19, 33.5], [-8.44, -3.28, 31.56], [-6.0, 4.32, 31.56], [-7.61, -4.98, 29.63], [-3.61, -9.2, 29.6], [-8.41, -3.24, 27.76], [-6.0, 4.3, 27.78], [-7.32, -3.57, 25.42], [-3.35, -9.29, 25.81]], "largest_force_eV_per_A": 0.079}, "notes_on_the_results": {"warnings": ["The interface has rearranged, moving an atom of V in VIr₃ by 1.5 Å. The work includes that, and another search could end elsewhere."]}, "run_times": ["structure search with the learned potential PET-MAD and D3 (236 atoms): 866 s on 16 vCPUs (AMD EPYC).", "r²SCAN+rVV10 potentials and edges of a bulk crystal in our DFT code (4 atoms): 4 s on 16 vCPUs (AMD EPYC).", "HSE06 band edges of a bulk crystal in our DFT code (4 atoms): 6 s on 16 vCPUs (AMD EPYC).", "r²SCAN+rVV10 relaxation of a slab in our DFT code, 5 runs (96 to 236 atoms): 82 to 924 s each on 16 vCPUs (AMD EPYC, Intel Xeon).", "r²SCAN+rVV10 single point of a slab in our DFT code, 2 runs (236 atoms): 266 to 389 s each on 60 vCPUs (AMD EPYC).", "r²SCAN+rVV10 single point of a slab in our DFT code, 3 runs (96 to 140 atoms): 80 to 175 s each on 16 vCPUs (AMD EPYC, Intel Xeon)."]}